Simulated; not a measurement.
{"material": "I4/mmm MoSi₂(001) on 4H SiC(10-10)", "family": "metals on semiconductors and insulators", "design": {"substrate": "SiC 4H", "film": "MoSi2", "fit": 1}, "method": "One abrupt interface between two stoichiometric slabs in vacuum, at 0 K, with the film strained to the substrate. Indices are on the axes of each space group's standard setting. Each crystal was relaxed beforehand in r²SCAN+rVV10 in VASP. The learned potential PET-MAD ranked its faces and endings, and with D3 chose the arrangement, and but for magnetic metals and some other magnets set the film's thinning and inner displacements and each slab's far face, which DFT holds as they are. r²SCAN+rVV10 in our DFT code (PAW, 480 eV, dipole correction) relaxed up to 6 Å on each side of the interface, and the same atoms of each slab alone, for up to three pairs of endings. The values are those of the pair with the highest work of separation less the cost of its two cuts, which is the potential's less what the bare slabs gain in DFT. Band edges are those of the unstrained bulk crystals in HSE06, plus any spin–orbit shift from r²SCAN in VASP, lined up by the atoms' potentials in each slab's middle, and followed to the interface along any field there.", "check_against_measurements": {"summary": "The barriers were compared with published measurements on 249 pairs, whatever face was measured and with a pair's two barriers related by its measured gap, and were 0.45 eV off for electrons and 0.53 for holes (root mean square), with the largest misses on wide gaps. Their differences between two substrates under one metal beat predicting none, though for electrons only narrowly without the gaps of over 5 eV, but those between two metals on one substrate didn't: they were 0.44 eV off against 0.38, though 70% of those measured at 0.2 eV or more had the right sign. The works were compared with those of 62 pairs, mostly from liquid drops on ceramics or glass and then raised by 28% (the median by which the solid metals' calculated surface energies exceed their liquids' measured surface tensions), and were 0.76 J/m² too high on average, most of all on nitrides, SiC and diamond, and their differences were worse than predicting none (1.04 against 0.54 J/m²). The dipole is unchecked. Where two metals' barriers were calculated to differ by 0.65 eV or more, the measured difference was typically a third of that, so a ranking of metals is the calculation's, and may not hold in real contacts. The 25 electron barriers that were calculated at 0.6 eV or less, with 1.5 eV or more for holes, were 0.5 eV too low on average. About a fifth of the library was added after this comparison: most of its magnets, ordered alloys and semimetals, every crystal of over 24 atoms, and those with Pr, Nd or a noble gas. Eleven electron barriers with those metals, seven of them Cr's, were then 0.77 eV off, or 0.43 without Cr on BN, which was 2.2 eV too low. Three more were stopped unfinished.", "properties": {"electron barrier": {"bar": "missed, with an error in a change of substrate of 0.63 eV, against a bar of 0.40 and 1.31 for predicting no change", "least_change_taken_as_resolved": "0.65 eV"}, "hole barrier": {"bar": "missed, with an error in a change of substrate of 0.80 eV, against a bar of 0.40 and 1.71 for predicting no change", "least_change_taken_as_resolved": "0.8 eV"}}, "failed": {"a barrier's change between two metals on one substrate": "an error of 0.44 eV, against a bar of 0.40 and 0.38 for predicting no change", "work of separation": "an error in a change of 1.04 J/m², against a bar of 0.45 and 0.54 for predicting no change"}}, "known_limit": "Against measurements of liquid metals on crystals with a gap, this method's works of separation did worse than predicting no change. They are those of ideal, clean faces, and can be many times the measured ones, above all on diamond, SiC and nitrides.", "warnings": ["Nothing tests how far the two crystals would react in time, or whether this interface could be grown. Other faces, endings or oxygen contents can give very different values."], "caution": "Some of these results are doubtful; see the notes after them.", "substrate": {"formula": "SiC", "space_group": "P6_3mc (4H)", "lattice_lengths_A": [3.074, 3.074, 10.063], "face": "(10-10)", "cells_in_the_ending": 1, "outer_planes_before_relaxing": "SiC, Si₂C₂ at 0.9 Å, SiC at 1.8 Å, SiC at 2.7 Å", "on_the_relaxed_bare_face": "each element's outermost atom lies at a depth of 0.0 Å for C and 0.1 Å for Si", "hse06_gap_eV": 3.14, "r2scan_rvv10_gap_without_spin_orbit_coupling_eV": 2.57, "spin_orbit_coupling_included": false, "bare_ionisation_energy_eV": 6.39, "bare_electron_affinity_eV": 3.25}, "film": {"formula": "MoSi2", "space_group": "I4/mmm", "lattice_lengths_A": [3.198, 3.198, 7.817], "face": "(001)", "cells_in_the_ending": 1, "outer_planes_before_relaxing": "Si, Mo at 1.3 Å, Si at 2.6 Å", "on_the_relaxed_bare_face": "each element's outermost atom lies at a depth of 0.0 Å for Si and 1.2 Å for Mo", "note": "The lattice lengths are the unstrained crystal's, and the bare levels the strained film's.", "bare_work_function_eV": 4.59}, "fit": "3 cells of MoSi₂(001) on 1 of SiC(10-10), with [100] along [1-210], in 30.9 Å² and 83 atoms; the film is strained by +4.9% and −3.9% in the plane and +0.4% along its normal", "values": {"electron_barrier_eV": 1.44, "hole_barrier_eV": 1.7, "work_of_separation_J_per_m2": 3.51, "shortest_distance_across_A": 1.95, "interface_dipole_eV": -0.1}, "standard_errors": {}, "definitions": {"electron_barrier_eV": "The substrate's conduction edge less the Fermi level.", "hole_barrier_eV": "The Fermi level less the substrate's valence edge.", "work_of_separation_J_per_m2": "The energy to part the interface into two relaxed slabs, with the film still strained.", "shortest_distance_across_A": "The shortest distance between an atom of the substrate and one of the film.", "interface_dipole_eV": "How far joining raises the film's levels against the substrate's, from where a common vacuum level puts them."}, "search": ["the learned potential PET-MAD, with D3's dispersion, relaxed 32 placings, and has a work of separation of 3.56 J/m² for this one", "SiC ends, before relaxing and in one cell of its face, in SiC, Si₂C₂ at 0.9 Å, SiC at 1.8 Å, SiC at 2.7 Å", "MoSi₂ ends, before relaxing and in one cell of its face, in Si, Mo at 1.3 Å, Si at 2.6 Å"], "other_endings": [], "bonding": "shortest distance across 1.95 Å (Si–C, the film's atom first); contacts within 1.17 times their covalent radii and 0.7 Å of both atoms' shortest: Si–C 3.2 per nm² at 1.95 Å, Si–Si 9.7 per nm² at 2.31–2.52 Å, Mo–C 3.2 per nm² at 2.64 Å, Mo–Si 3.2 per nm² at 2.69 Å", "structure": {"cell_A": [[3.074, 0.0, 0.0], [0.0, 10.063, 0.0], [0.0, 0.0, 43.2]], "symbols": "Si C Si Si C C Si C Si C Si Si C C Si C Si C Si Si C C Si C Si C Si Si C C Si C Si C Si Si C C Si C Si C Si Si C C Si C Si C Si Si C C Si C Si Mo Si Si Mo Si Si Mo Si Si Mo Si Si Mo Si Si Mo Si Si Mo Si Si Mo Si Si Mo Si", "substrate_atoms": 56, "positions_from_the_learned_potential_A": [[1.54, 2.4, 7.1], [1.54, 0.69, 7.04], [3.07, 9.98, 7.65], [3.07, 5.07, 7.96], [3.07, 8.19, 7.89], [3.07, 3.26, 7.66], [1.54, 7.62, 8.62], [1.54, 5.69, 8.69], [0.0, 2.47, 9.6], [3.07, 0.63, 9.57], [1.54, 0.0, 10.44], [1.54, 5.05, 10.5], [1.54, 8.18, 10.48], [1.54, 3.17, 10.43], [3.07, 7.58, 11.34], [3.07, 5.66, 11.34], [1.54, 2.52, 12.23], [1.54, 0.62, 12.23], [3.07, 0.0, 13.12], [3.07, 5.03, 13.12], [3.07, 8.18, 13.12], [3.07, 3.15, 13.12], [1.54, 7.55, 14.01], [1.54, 5.66, 14.01], [0.0, 2.52, 14.89], [0.0, 0.62, 14.89], [1.54, 0.0, 15.78], [1.54, 5.03, 15.78], [1.54, 8.18, 15.78], [1.54, 3.15, 15.78], [3.07, 7.55, 16.67], [3.07, 5.66, 16.67], [1.54, 2.52, 17.56], [1.54, 0.62, 17.56], [3.07, 0.0, 18.44], [3.07, 5.03, 18.44], [3.07, 8.18, 18.44], [3.07, 3.15, 18.44], [1.54, 7.55, 19.33], [1.54, 5.66, 19.33], [0.0, 2.53, 20.24], [3.07, 0.64, 20.22], [1.53, 0.02, 21.09], [1.54, 5.03, 21.11], [1.53, 8.19, 21.07], [1.54, 3.15, 21.16], [3.07, 7.54, 21.92], [0.01, 5.66, 21.99], [1.54, 2.56, 22.97], [1.53, 0.68, 22.87], [3.06, 0.0, 23.67], [0.03, 5.06, 23.78], [3.06, 8.21, 23.63], [3.07, 3.19, 23.89], [1.52, 7.72, 24.58], [1.57, 5.75, 24.71], [3.03, 3.23, 36.16], [1.49, 4.9, 34.91], [3.03, 3.23, 33.66], [1.49, 1.55, 32.36], [3.03, 3.23, 31.09], [1.49, 4.88, 29.79], [3.03, 3.23, 28.48], [1.49, 4.87, 27.16], [3.05, 2.99, 25.83], [3.03, 9.93, 36.16], [1.49, 1.55, 34.91], [3.03, 9.94, 33.66], [1.49, 8.26, 32.36], [3.03, 9.94, 31.09], [1.49, 1.56, 29.81], [3.03, 9.95, 28.51], [1.5, 1.57, 27.3], [3.04, 0.06, 25.98], [3.03, 6.58, 36.16], [1.49, 8.26, 34.91], [3.03, 6.58, 33.66], [1.49, 4.91, 32.36], [3.03, 6.59, 31.09], [1.49, 8.28, 29.8], [3.03, 6.58, 28.55], [1.49, 8.28, 27.18], [3.01, 6.51, 26.15]], "relaxed_positions_A": [[1.54, 2.4, 7.1], [1.54, 0.69, 7.04], [3.07, 9.98, 7.65], [3.07, 5.07, 7.96], [3.07, 8.19, 7.89], [3.07, 3.26, 7.66], [1.54, 7.62, 8.62], [1.54, 5.69, 8.69], [0.0, 2.47, 9.6], [3.07, 0.63, 9.57], [1.54, 0.0, 10.44], [1.54, 5.05, 10.5], [1.54, 8.18, 10.48], [1.54, 3.17, 10.43], [3.07, 7.58, 11.34], [3.07, 5.66, 11.34], [1.54, 2.52, 12.23], [1.54, 0.62, 12.23], [3.07, 0.0, 13.12], [3.07, 5.03, 13.12], [3.07, 8.18, 13.12], [3.07, 3.15, 13.12], [1.54, 7.55, 14.01], [1.54, 5.66, 14.01], [0.0, 2.52, 14.89], [0.0, 0.62, 14.89], [1.54, 0.0, 15.78], [1.54, 5.03, 15.78], [1.54, 8.18, 15.78], [1.54, 3.15, 15.78], [3.07, 7.55, 16.67], [3.07, 5.66, 16.67], [1.54, 2.52, 17.56], [1.54, 0.62, 17.56], [3.07, 0.0, 18.44], [3.07, 5.03, 18.44], [3.07, 8.18, 18.44], [3.07, 3.15, 18.44], [1.54, 7.55, 19.33], [1.54, 5.66, 19.33], [-0.0, 2.52, 20.25], [3.07, 0.63, 20.22], [1.53, 0.01, 21.1], [1.54, 5.02, 21.11], [1.53, 8.19, 21.08], [1.53, 3.15, 21.16], [3.07, 7.54, 21.93], [0.0, 5.65, 21.99], [1.53, 2.54, 22.99], [1.53, 0.67, 22.87], [3.06, -0.01, 23.7], [0.01, 5.05, 23.78], [3.06, 8.2, 23.64], [3.07, 3.18, 23.9], [1.52, 7.7, 24.61], [1.55, 5.73, 24.69], [3.05, 3.26, 36.25], [1.51, 4.94, 35.0], [3.04, 3.26, 33.75], [1.51, 1.59, 32.45], [3.04, 3.26, 31.18], [1.5, 4.92, 29.86], [3.04, 3.28, 28.53], [1.5, 4.9, 27.2], [3.06, 2.94, 25.83], [3.05, 9.97, 36.25], [1.51, 1.58, 35.0], [3.04, 9.97, 33.75], [1.51, 8.29, 32.45], [3.04, 9.97, 31.18], [1.51, 1.59, 29.89], [3.04, 9.98, 28.55], [1.51, 1.61, 27.35], [3.05, 0.11, 26.01], [3.05, 6.61, 36.25], [1.51, 8.29, 35.0], [3.04, 6.61, 33.75], [1.51, 4.94, 32.45], [3.04, 6.62, 31.18], [1.5, 8.31, 29.88], [3.04, 6.61, 28.58], [1.51, 8.32, 27.22], [3.03, 6.54, 26.2]], "largest_force_eV_per_A": 0.033}, "notes_on_the_results": {"warnings": ["Alone, the slab of SiC has states deep in its gap, as a face that isn't fully reconstructed does. Its bare levels, the dipole and the work may therefore be far from a real surface's, and so may the line-up where the crystals hardly bond."]}, "run_times": ["structure search with the learned potential PET-MAD and D3 (83 atoms): 207 s on 16 vCPUs (AMD EPYC).", "r²SCAN+rVV10 potentials and edges of a bulk crystal in our DFT code (8 atoms): 9 s on 16 vCPUs (AMD EPYC).", "HSE06 band edges of a bulk crystal in our DFT code (8 atoms): 6 s on 16 vCPUs (AMD EPYC).", "r²SCAN+rVV10 relaxation of a slab in our DFT code, 3 runs (27 to 83 atoms): 40 to 98 s each on 16 vCPUs (AMD EPYC, Intel Xeon).", "r²SCAN+rVV10 single point of a slab in our DFT code, 3 runs (27 to 83 atoms): 16 to 99 s each on 16 vCPUs (AMD EPYC)."]}